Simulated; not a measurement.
{"title": "Native point defects in Ir", "crystal": {"formula": "Ir", "structure": "fcc", "space group": "Fm-3m (225)", "r²SCAN conventional cell's edges in Å, and its angles": [3.845, 3.845, 3.845, 90.0, 90.0, 90.0]}, "method": "Plane-wave PAW DFT in our DFT code, in a periodic cell of 108 sites, at the perfect crystal's lattice at 0 K, with no spin–orbit coupling or zero-point energy. The learned potential PET-MAD proposed the starting structures, and gives none of the values. Structures and vibrations are r²SCAN's, without spin, with 0.25 eV of Gaussian smearing and k-points about 0.19 Å⁻¹ apart. Energies are single points on an interpolated mesh that is three times as fine, extrapolated from 0.15 eV of smearing to none, each with a search for lower electronic and magnetic states at 0.39 Å⁻¹. PBEsol and RPBE take those structures, scaled to their own volumes of the crystal. The smooth cutoff's middle is 570 eV in r²SCAN and 360 eV in the others. Each energy is corrected to zero pressure, by r²SCAN's stress and bulk modulus.", "lab_check": "This method missed its lab check. The main method differed from the measured values of 12 energies of vacancies' formation and migration by 12% on average; 5 elements' activation energies of self-diffusion by 3% on average; 5 elements' diffusion coefficients at high temperatures by a factor of 6.9 on average (all too low); 7 tracers' activation energies in compounds by 27% on average (5 too high); and 4 tracers' diffusion coefficients in compounds by a factor of 110 on average (all too low). Those are in Al, Co, Cu, Mo, MoSi2, Ni2Si, Ni3Al, NiAl, TiAl and W, and we found no firm value for Ru, Rh or Ir. Only the compounds' tracers were outside our limits. Compounds were taken as exactly stoichiometric, though a slight excess of one element can move their energies by more than these misses.", "our_tests": "In r²SCAN, in five or six crystals of high symmetry, cells of over twice the size moved 24 single defects' formation energies by 2% on average (0.13 eV at most), and 10 vacancies' barriers by 2% (0.08 eV). One of those cells' 9 searches for an interstitial missed its lowest form, by 0.2 eV. Denser k-points moved such energies by under 1% on average, and prefactors by up to threefold. A second search, on another potential, repeated 20 of 20 defects' barriers, and VASP's single points differed on 13 by under 1% on average (0.04 eV at most). A search can still miss a lower form or route. ", "about": "Defects are dilute and in equilibrium, which a real film may be far from at 400 °C or less. All methods take their entropies from r²SCAN's classical harmonic vibrations, with any under 1.0 THz raised to that, and with an even thermal expansion to first order. Electrons' and spins' entropies are left out. Lengths are in Å, volumes in Å³, charges in e and moments in μB. Bader charges are rough, and are left out where the program found their basins unstable.", "search": "Each unlike site's vacancy was shaken, and an extra atom was tried in the holes and as dumbbells. DFT relaxed the lowest few of each.", "supercell": [[-11.5349, 0.0, 0.0], [0.0, 0.0, -11.5349], [0.0, -11.5349, 0.0]], "perfect crystal, in r²SCAN": {"Ir": {"mean Bader volume": 14.2}}, "sets of far-apart defects that keep the composition, eV": {"Ir's vacancy and interstitial": {"r²SCAN": 10.35, "PBEsol": 10.93, "RPBE": 9.52}}, "defects": [{"defect": "Ir vacancy", "pure": {"formation energy, eV": {"r²SCAN": 1.64, "PBEsol": 1.89, "RPBE": 1.54}, "log10 of its share of the sites at 400 °C": {"r²SCAN": -11.1, "PBEsol": -13.0, "RPBE": -10.4}}, "r²SCAN relaxation volume": -5.3, "r²SCAN formation entropy, in k": 2.7, "in r²SCAN": {"parts": [{"part": "Ir vacancy", "neighbours": {"Ir": "12 at 2.68"}, "neighbours in the perfect cell": {"Ir": "12 at 2.72"}}]}, "structure": {"elements, in order": "Ir107", "positions": [[-3.8194, -9.6124, -9.6125], [-1.8967, -7.716, -9.6125], [-0.0001, -5.7932, -9.6124], [-1.8963, -9.6124, -7.7163], [-0.0002, -7.7163, -7.7162], [-0.0001, -9.6125, -5.7932], [-7.7157, -9.6124, -9.6125], [-5.7675, -7.6903, -9.6123], [-3.8388, -5.7736, -9.6124], [-1.9222, -3.8449, -9.6126], [0.0001, -1.8968, -9.6125], [-5.7675, -9.6124, -7.6901], [-3.8416, -7.691, -7.691], [-1.9214, -5.7708, -7.6911], [-0.0001, -3.8449, -7.6902], [-3.8387, -9.6125, -5.7737], [-1.9215, -7.691, -5.7708], [-0.0001, -5.7738, -5.7737], [-1.9222, -9.6124, -3.8451], [0.0, -7.6902, -3.8449], [0.0, -9.6124, -1.8969], [-9.6389, -7.7164, -9.6124], [-7.6963, -5.7739, -9.6124], [-5.7675, -3.8449, -9.6124], [-3.8386, -1.9161, -9.6125], [-1.896, 0.0264, -9.6126], [-9.6388, -9.6125, -7.7162], [-7.6934, -7.691, -7.691], [-5.7675, -5.7663, -7.6881], [-3.846, -3.8449, -7.688], [-1.9214, -1.9191, -7.6911], [0.0, 0.0267, -7.7168], [-7.6963, -9.6124, -5.7737], [-5.7675, -7.688, -5.7665], [-3.8431, -5.7693, -5.7693], [-1.9244, -3.8449, -5.7664], [0.0, -1.916, -5.774], [-5.7675, -9.6123, -3.8449], [-3.846, -7.688, -3.845], [-1.9244, -5.7663, -3.845], [0.0, -3.8448, -3.845], [-3.8387, -9.6125, -1.9162], [-1.9215, -7.691, -1.9191], [-0.0001, -5.7737, -1.9163], [-1.8964, -9.6124, 0.0261], [-0.0002, -7.7161, 0.026], [-9.6128, -3.845, -9.6125], [-7.6963, -1.9162, -9.6124], [-5.7674, 0.0002, -9.6124], [-9.6137, -5.7709, -7.6911], [-7.689, -3.845, -7.688], [-5.7674, -1.9235, -7.688], [-3.8416, 0.0011, -7.6912], [-9.6136, -7.691, -5.7709], [-7.6919, -5.7694, -5.7694], [-5.7675, -3.8449, -5.7672], [-3.843, -1.9204, -5.7695], [-1.9213, 0.0011, -5.7709], [-9.6127, -9.6124, -3.8451], [-7.689, -7.688, -3.845], [-5.7675, -5.7672, -3.8449], [-3.8453, -3.8449, -3.845], [-1.9244, -1.9234, -3.845], [0.0, 0.0002, -3.8449], [-7.6962, -9.6124, -1.9161], [-5.7675, -7.688, -1.9235], [-3.8431, -5.7692, -1.9206], [-1.9244, -3.8449, -1.9235], [0.0001, -1.9162, -1.9162], [-5.7675, -9.6124, 0.0003], [-3.8417, -7.691, 0.001], [-1.9215, -5.7708, 0.0011], [0.0, -3.845, 0.0002], [-9.6388, 0.0263, -9.6124], [-9.6135, -1.9192, -7.691], [-7.6933, 0.0011, -7.691], [-9.6106, -3.845, -5.7665], [-7.6919, -1.9205, -5.7694], [-5.7675, -0.0019, -5.7664], [-9.6106, -5.7664, -3.845], [-7.6897, -3.8449, -3.8451], [-5.7675, -1.9228, -3.8449], [-3.8461, -0.0019, -3.845], [-9.6135, -7.6911, -1.9191], [-7.6919, -5.7694, -1.9206], [-5.7675, -3.8449, -1.9228], [-3.843, -1.9205, -1.9205], [-1.9214, 0.0011, -1.9192], [-9.6387, -9.6126, 0.0262], [-7.6934, -7.691, 0.0011], [-5.7676, -5.7664, -0.0019], [-3.846, -3.845, -0.0019], [-1.9214, -1.9191, 0.001], [0.0001, 0.0264, 0.0263], [-9.6136, 0.0011, -5.7708], [-9.6105, -1.9235, -3.845], [-7.6888, -0.0019, -3.845], [-9.6105, -3.845, -1.9235], [-7.6919, -1.9206, -1.9205], [-5.7675, -0.0018, -1.9236], [-9.6137, -5.7709, 0.0012], [-7.689, -3.8451, -0.0019], [-5.7674, -1.9235, -0.0019], [-3.8417, 0.0011, 0.0011], [-9.6135, 0.0012, -1.9192], [-9.6134, -1.9192, 0.001], [-7.6932, 0.0011, 0.0012]]}}, {"defect": "Ir interstitial", "pure": {"formation energy, eV": {"r²SCAN": 8.71, "PBEsol": 9.04, "RPBE": 7.98}, "log10 of its share of the sites at 400 °C": {"r²SCAN": -56.6, "PBEsol": -59.0, "RPBE": -51.1}}, "r²SCAN relaxation volume": 29.3, "r²SCAN formation entropy, in k": 18.7, "in r²SCAN": {"parts": [{"part": "Ir interstitial", "neighbours": {"Ir": "1 at 2.19, 4 at 2.39, 1 at 2.76"}, "Bader charge": -0.03, "Bader volume": 13.2}], "dumbbell": "Ir and Ir share Ir's site, 2.19 Å apart along about ⟨100⟩.", "other atoms far off any site, with that distance": [["Ir", 1.09]]}, "structure": {"elements, in order": "Ir109", "positions": [[-0.0882, -9.8973, -9.6124], [-3.8451, -9.6063, -9.6125], [-1.9358, -7.69, -9.6125], [-0.0881, -5.482, -9.6123], [-1.9282, -9.6235, -7.679], [-0.0881, -7.6903, -7.4048], [-0.0083, -9.636, -5.7345], [-7.602, -9.8975, -9.6127], [-5.7544, -7.6898, -9.6127], [-3.845, -5.7736, -9.6125], [-1.9975, -3.8041, -9.6126], [-0.0179, -1.9224, -9.6125], [-5.7628, -9.623, -7.6795], [-3.8451, -7.6899, -7.6962], [-1.9276, -5.7567, -7.6792], [-0.0085, -3.8118, -7.6664], [-3.845, -9.6266, -5.7537], [-1.9977, -7.6898, -5.7265], [-0.0082, -5.744, -5.7344], [-1.9314, -9.6232, -3.8451], [-0.0179, -7.6899, -3.845], [-0.0085, -9.636, -1.9556], [-10.706, -7.6897, -9.6126], [-7.6018, -5.4827, -9.6127], [-5.6923, -3.8039, -9.6125], [-3.8451, -1.9224, -9.6125], [-1.9977, -0.041, -9.6126], [-9.6119, -9.6036, -7.6987], [-7.6021, -7.6896, -7.4049], [-5.7622, -5.7566, -7.6791], [-3.8448, -3.8311, -7.6759], [-1.9315, -1.9223, -7.6793], [-0.0082, -0.0329, -7.6666], [-7.6817, -9.6359, -5.7344], [-5.6925, -7.6901, -5.7266], [-3.8452, -5.7533, -5.7537], [-1.9213, -3.8352, -5.7577], [0.0024, -1.9226, -5.7669], [-5.7584, -9.6231, -3.845], [-3.8451, -7.69, -3.8451], [-1.9317, -5.7569, -3.8451], [0.0023, -3.8443, -3.845], [-3.8448, -9.6266, -1.9364], [-1.9976, -7.6898, -1.9635], [-0.0084, -5.744, -1.9556], [-1.9279, -9.6234, -0.011], [-0.0881, -7.6903, -0.2852], [-9.6125, -3.803, -9.6125], [-7.672, -1.9226, -9.6125], [-5.6926, -0.0408, -9.6125], [-9.6128, -5.7762, -7.6987], [-7.6819, -3.8121, -7.6667], [-5.7584, -1.9226, -7.6794], [-3.8451, -0.0138, -7.6759], [-9.6124, -7.6899, -5.7254], [-7.6816, -5.7439, -5.7344], [-5.7687, -3.8351, -5.7578], [-3.8451, -1.9225, -5.7546], [-1.9213, -0.0099, -5.7577], [-9.6124, -9.6243, -3.8449], [-7.672, -7.69, -3.8449], [-5.7586, -5.7567, -3.8449], [-3.8448, -3.832, -3.8451], [-1.9095, -1.9224, -3.8451], [0.0024, -0.0006, -3.845], [-7.6817, -9.6358, -1.9555], [-5.6923, -7.6901, -1.9635], [-3.845, -5.7533, -1.9364], [-1.9213, -3.8352, -1.9324], [0.0024, -1.9226, -1.9233], [-5.7624, -9.6232, -0.0108], [-3.845, -7.69, 0.0061], [-1.9273, -5.7569, -0.0106], [-0.0085, -3.8117, -0.0236], [-9.6124, -0.042, -9.6125], [-9.6124, -1.9225, -7.6782], [-7.6816, -0.0331, -7.6666], [-9.6125, -3.8349, -5.7574], [-7.6923, -1.9224, -5.767], [-5.7687, -0.0097, -5.7578], [-9.6125, -5.7556, -3.8449], [-7.6924, -3.8444, -3.8451], [-5.7805, -1.9226, -3.845], [-3.8452, -0.0129, -3.8451], [-9.6125, -7.6899, -1.9644], [-7.6817, -5.744, -1.9554], [-5.7687, -3.8351, -1.9324], [-3.8449, -1.9225, -1.9356], [-1.9213, -0.0099, -1.9323], [-9.6123, -9.6037, 0.0088], [-7.6018, -7.6896, -0.2848], [-5.7618, -5.7563, -0.0111], [-3.8449, -3.8311, -0.0143], [-1.9316, -1.9223, -0.0107], [-0.0082, -0.033, -0.0235], [-9.6125, -0.0101, -5.7575], [-9.6124, -1.9225, -3.8451], [-7.6923, -0.0006, -3.8451], [-9.6125, -3.8348, -1.9326], [-7.6924, -1.9224, -1.9232], [-5.7687, -0.0098, -1.9324], [-9.6131, -5.7763, 0.0087], [-7.6818, -3.812, -0.0235], [-5.7585, -1.9226, -0.0108], [-3.8452, -0.0139, -0.0143], [-9.6125, -0.0101, -1.9327], [-9.6125, -1.9225, -0.0119], [-7.6815, -0.0332, -0.0235], [3.0154, 3.8448, 1.9225]]}}], "run_times": ["r²SCAN relaxation of the crystal, and its stresses in each functional, in our DFT code (1 atoms): 17 s on 16 vCPUs (AMD EPYC).", "r²SCAN relaxation in our DFT code (108 atoms): 24 s on 16 vCPUs (AMD EPYC).", "r²SCAN single point, with a search for lower electronic states, in our DFT code, 3 runs (107 to 109 atoms): 26 to 28 s each on one H200.", "PBEsol single point, with a search for lower electronic states, in our DFT code, 3 runs (107 to 109 atoms): 13 to 18 s each on one H200.", "RPBE single point, with a search for lower electronic states, in our DFT code, 3 runs (107 to 109 atoms): 14 to 15 s each on one H200.", "r²SCAN vibrations in our DFT code, 4 runs (107 to 109 atoms): 17 to 265 s each on one H200.", "search for forms on a learned potential, 2 runs (107 to 109 atoms): 45 to 95 s each on 16 vCPUs (AMD EPYC).", "r²SCAN single points on proposed structures in our DFT code, 2 runs (107 to 109 atoms): 69 to 71 s each on 16 vCPUs (AMD EPYC).", "r²SCAN relaxation in our DFT code, 2 runs (107 to 109 atoms): 11 to 16 s each on one H200."]}